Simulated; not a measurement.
{"material": "P6₃/mmc Zr₂InN(0001) on Pbcm CaNb₂O₄(010)", "family": "metals on semiconductors and insulators", "design": {"substrate": "CaNb2O4", "film": "Zr2InN", "fit": 1}, "method": "One abrupt interface between two stoichiometric slabs in vacuum, at 0 K, with the film strained to the substrate. Indices are on the axes of each space group's standard setting. Each crystal was relaxed beforehand in r²SCAN+rVV10 in VASP. The learned potential PET-MAD ranked its faces and endings, and with D3 chose the arrangement, and but for magnetic metals and some other magnets set the film's thinning and inner displacements and each slab's far face, which DFT holds as they are. r²SCAN+rVV10 in our DFT code (PAW, 480 eV, dipole correction) relaxed up to 6 Å on each side of the interface, and the same atoms of each slab alone, for up to three pairs of endings. The values are those of the pair with the highest work of separation less the cost of its two cuts, which is the potential's less what the bare slabs gain in DFT. Band edges are those of the unstrained bulk crystals in HSE06, plus any spin–orbit shift from r²SCAN in VASP, lined up by the atoms' potentials in each slab's middle, and followed to the interface along any field there.", "check_against_measurements": {"summary": "The barriers were compared with published measurements on 249 pairs, whatever face was measured and with a pair's two barriers related by its measured gap, and were 0.45 eV off for electrons and 0.53 for holes (root mean square), with the largest misses on wide gaps. Their differences between two substrates under one metal beat predicting none, though for electrons only narrowly without the gaps of over 5 eV, but those between two metals on one substrate didn't: they were 0.44 eV off against 0.38, though 70% of those measured at 0.2 eV or more had the right sign. The works were compared with those of 62 pairs, mostly from liquid drops on ceramics or glass and then raised by 28% (the median by which the solid metals' calculated surface energies exceed their liquids' measured surface tensions), and were 0.76 J/m² too high on average, most of all on nitrides, SiC and diamond, and their differences were worse than predicting none (1.04 against 0.54 J/m²). The dipole is unchecked. Where two metals' barriers were calculated to differ by 0.65 eV or more, the measured difference was typically a third of that, so a ranking of metals is the calculation's, and may not hold in real contacts. The 25 electron barriers that were calculated at 0.6 eV or less, with 1.5 eV or more for holes, were 0.5 eV too low on average. About a fifth of the library was added after this comparison: most of its magnets, ordered alloys and semimetals, every crystal of over 24 atoms, and those with Pr, Nd or a noble gas. Eleven electron barriers with those metals, seven of them Cr's, were then 0.77 eV off, or 0.43 without Cr on BN, which was 2.2 eV too low. Three more were stopped unfinished.", "properties": {"electron barrier": {"bar": "missed, with an error in a change of substrate of 0.63 eV, against a bar of 0.40 and 1.31 for predicting no change", "least_change_taken_as_resolved": "0.65 eV"}, "hole barrier": {"bar": "missed, with an error in a change of substrate of 0.80 eV, against a bar of 0.40 and 1.71 for predicting no change", "least_change_taken_as_resolved": "0.8 eV"}}, "failed": {"a barrier's change between two metals on one substrate": "an error of 0.44 eV, against a bar of 0.40 and 0.38 for predicting no change", "work of separation": "an error in a change of 1.04 J/m², against a bar of 0.45 and 0.54 for predicting no change"}}, "known_limit": "Against measurements of liquid metals on crystals with a gap, this method's works of separation did worse than predicting no change. They are those of ideal, clean faces, and can be many times the measured ones, above all on diamond, SiC and nitrides.", "warnings": ["Only those faces of CaNb₂O₄ that have small cells were tried, so it may have one of lower energy.", "Nothing tests how far the two crystals would react in time, or whether this interface could be grown. Other faces, endings or oxygen contents can give very different values."], "caution": "Some of these results are doubtful; see the notes after them.", "substrate": {"formula": "CaNb2O4", "space_group": "Pbcm", "lattice_lengths_A": [5.048, 11.88, 5.831], "face": "(010)", "cells_in_the_ending": 1, "outer_planes_before_relaxing": "Ca, O₄ at 1.7 Å, Nb₄ at 3.0 Å (the cut goes through a plane of Ca₂, and leaves it partly filled, with Ca)", "on_the_relaxed_bare_face": "each element's outermost atom lies at a depth of 0.0 Å for Ca, 1.5 Å for O and 2.7 Å for Nb", "hse06_gap_eV": 2.09, "r2scan_rvv10_gap_without_spin_orbit_coupling_eV": 1.5, "spin_orbit_coupling_included": true, "bare_ionisation_energy_eV": 2.47, "bare_electron_affinity_eV": 0.38}, "film": {"formula": "Zr2InN", "space_group": "P6_3/mmc", "lattice_lengths_A": [3.285, 3.285, 14.876], "face": "(0001)", "cells_in_the_ending": 1, "outer_planes_before_relaxing": "Zr, N at 1.3 Å, Zr at 2.5 Å", "on_the_relaxed_bare_face": "each element's outermost atom lies at a depth of 0.0 Å for Zr, 1.2 Å for N and 4.8 Å for In", "note": "The lattice lengths are the unstrained crystal's, and the bare levels the strained film's.", "bare_work_function_eV": 4.62}, "fit": "6 cells of Zr₂InN(0001) on 2 of CaNb₂O₄(010), with [1-100] along [001], in 58.9 Å² and 160 atoms; the film is strained by +2.5% and +2.4% in the plane and −2.0% along its normal", "values": {"electron_barrier_eV": 2.07, "hole_barrier_eV": 0.03, "work_of_separation_J_per_m2": 1.1, "shortest_distance_across_A": 3.62, "interface_dipole_eV": 2.18}, "standard_errors": {"work_of_separation_J_per_m2": 0.1, "electron_barrier_eV": 0.2, "hole_barrier_eV": 0.2, "interface_dipole_eV": 0.3, "shortest_distance_across_A": 0.16}, "definitions": {"electron_barrier_eV": "The substrate's conduction edge less the Fermi level.", "hole_barrier_eV": "The Fermi level less the substrate's valence edge.", "work_of_separation_J_per_m2": "The energy to part the interface into two relaxed slabs, with the film still strained.", "shortest_distance_across_A": "The shortest distance between an atom of the substrate and one of the film.", "interface_dipole_eV": "How far joining raises the film's levels against the substrate's, from where a common vacuum level puts them.", "standard_errors": "Rough allowances for tied endings, a field in a slab, charge in r²SCAN's bands or a semimetal's gap on the k-mesh. They aren't statistical, and leave out the method's own error."}, "search": ["the learned potential PET-MAD, with D3's dispersion, relaxed 32 placings of 4 pairs of endings, and has a work of separation of 1.31 J/m² for this one", "CaNb₂O₄ ends, before relaxing and in one cell of its face, in Ca, O₄ at 1.7 Å, Nb₄ at 3.0 Å (the cut goes through a plane of Ca₂, and leaves it partly filled, with Ca)", "Zr₂InN ends, before relaxing and in one cell of its face, in Zr, N at 1.3 Å, Zr at 2.5 Å"], "other_endings": ["in the same DFT with CaNb₂O₄ ending in Ca, O₄ at 1.6 Å, Nb₄ at 2.9 Å (the cut goes through a plane of Ca₂, and leaves it partly filled, with Ca), which ranks 0.01 J/m² behind: electron barrier 2.05 eV, hole barrier 0.04 eV, dipole +2.30 eV and work of separation 1.05 J/m², with a bare ionisation energy of 2.37 eV for CaNb₂O₄ and Zr–Ca nearest across (its joined cell's furthest atom, of Ca, moved 0.15 Å; less sure, for charge in r²SCAN's own bands and states deep in a bare slab's gap)", "in the same DFT with CaNb₂O₄ ending in Ca, O₄ at 1.6 Å, Nb₄ at 2.9 Å (the cut goes through a plane of Ca₂, and leaves it partly filled, with Ca) and Zr₂InN ending in In, Zr at 2.5 Å, which ranks 0.18 J/m² behind: electron barrier 2.05 eV, hole barrier 0.04 eV, dipole +1.72 eV and work of separation 0.90 J/m², with a bare ionisation energy of 2.37 eV for CaNb₂O₄, a bare work function of 4.05 eV for Zr₂InN and In–Ca nearest across (its joined cell's furthest atom, of Ca, moved 0.18 Å; less sure, for charge in r²SCAN's own bands and states deep in a bare slab's gap)", "another pair of endings ties with the first, in this ranking or in the potential's alone, so its values could have come first"], "bonding": "shortest distance across 3.62 Å (Zr–Ca, the film's atom first); contacts within 1.17 times their covalent radii and 0.7 Å of both atoms' shortest: Zr–Ca 6.8 per nm² at 3.62–3.70 Å", "structure": {"cell_A": [[0.0, 5.831, 0.0], [-10.097, 0.0, 0.0], [0.0, 0.0, 51.84]], "symbols": "Ca O O O O Nb Nb Nb Nb O O O O Ca Ca O O O O Nb Nb Nb Nb O O O O Ca Ca O O O O Nb Nb Nb Nb O O O O Ca Ca O O O O Nb Nb Nb Nb O O O O Ca Ca O O O O Nb Nb Nb Nb O O O O Ca Ca O O O O Nb Nb Nb Nb O O O O Ca Ca O O O O Nb Nb Nb Nb O O O O Ca Ca O O O O Nb Nb Nb Nb O O O O Ca In Zr N Zr In Zr N Zr In Zr N Zr In Zr N Zr In Zr N Zr In Zr N Zr In Zr N Zr In Zr N Zr In Zr N Zr In Zr N Zr In Zr N Zr In Zr N Zr", "substrate_atoms": 112, "positions_from_the_learned_potential_A": [[-0.81, 1.46, 6.51], [-5.03, 2.86, 8.03], [-5.03, 0.05, 8.03], [-2.47, 4.37, 8.02], [-2.45, 1.46, 8.02], [-0.81, 4.37, 9.24], [-3.32, 5.82, 9.28], [-3.32, 2.93, 9.28], [-0.82, 1.46, 9.4], [-2.47, 4.37, 10.55], [-2.52, 1.46, 10.6], [-5.01, 2.96, 10.64], [-5.0, 5.79, 10.64], [-4.08, 1.46, 12.22], [-0.97, 4.37, 12.31], [-0.04, 2.89, 13.9], [-0.04, 0.03, 13.9], [-2.56, 4.37, 13.92], [-2.59, 1.46, 13.97], [-4.24, 4.37, 15.19], [-1.74, 0.0, 15.23], [-1.74, 2.92, 15.23], [-4.24, 1.46, 15.28], [-2.59, 4.37, 16.5], [-2.56, 1.46, 16.54], [-0.04, 2.94, 16.57], [-0.04, 5.8, 16.57], [-0.97, 1.46, 18.16], [-4.08, 4.37, 18.25], [-5.01, 2.89, 19.84], [-5.01, 0.03, 19.84], [-2.49, 4.37, 19.86], [-2.46, 1.46, 19.91], [-0.8, 4.37, 21.13], [-3.31, 0.0, 21.17], [-3.31, 2.92, 21.17], [-0.8, 1.46, 21.22], [-2.46, 4.37, 22.44], [-2.49, 1.46, 22.48], [-5.01, 2.94, 22.51], [-5.01, 5.8, 22.51], [-4.08, 1.46, 24.1], [-0.97, 4.37, 24.19], [-0.04, 2.88, 25.75], [-0.04, 0.04, 25.75], [-2.54, 4.37, 25.79], [-2.59, 1.45, 25.84], [-4.23, 4.37, 27.01], [-1.73, 0.01, 27.12], [-1.73, 2.9, 27.12], [-4.24, 1.46, 27.16], [-2.6, 4.37, 28.35], [-2.56, 1.46, 28.36], [-0.02, 2.97, 28.34], [-0.02, 5.78, 28.35], [-4.19, 4.36, 30.03], [-5.86, 1.46, 6.51], [-10.08, 2.86, 8.03], [-10.08, 0.05, 8.03], [-7.52, 4.37, 8.02], [-7.5, 1.46, 8.02], [-5.86, 4.37, 9.24], [-8.37, 5.82, 9.28], [-8.37, 2.93, 9.28], [-5.87, 1.46, 9.4], [-7.51, 4.37, 10.55], [-7.56, 1.46, 10.6], [-10.05, 2.96, 10.64], [-10.05, 5.79, 10.64], [-9.13, 1.46, 12.22], [-6.01, 4.37, 12.31], [-5.09, 2.89, 13.9], [-5.09, 0.03, 13.9], [-7.61, 4.37, 13.92], [-7.64, 1.46, 13.97], [-9.29, 4.37, 15.19], [-6.79, 0.0, 15.23], [-6.79, 2.92, 15.23], [-9.29, 1.46, 15.28], [-7.64, 4.37, 16.5], [-7.61, 1.46, 16.54], [-5.09, 2.94, 16.57], [-5.09, 5.8, 16.57], [-6.01, 1.46, 18.16], [-9.13, 4.37, 18.25], [-10.06, 2.89, 19.84], [-10.06, 0.03, 19.84], [-7.54, 4.37, 19.86], [-7.51, 1.46, 19.91], [-5.85, 4.37, 21.13], [-8.36, 0.0, 21.17], [-8.36, 2.92, 21.17], [-5.85, 1.46, 21.22], [-7.51, 4.37, 22.44], [-7.54, 1.46, 22.48], [-10.06, 2.94, 22.51], [-10.06, 5.8, 22.51], [-9.13, 1.46, 24.1], [-6.01, 4.37, 24.19], [-5.09, 2.88, 25.76], [-5.09, 0.03, 25.76], [-7.58, 4.37, 25.8], [-7.63, 1.46, 25.85], [-9.28, 4.37, 27.01], [-6.78, 0.01, 27.13], [-6.78, 2.9, 27.13], [-9.29, 1.46, 27.16], [-7.66, 4.37, 28.35], [-7.62, 1.46, 28.37], [-5.07, 2.97, 28.35], [-5.06, 5.77, 28.35], [-9.33, 4.37, 30.02], [-1.73, 1.08, 45.33], [-3.41, 0.12, 42.87], [-1.72, 4.98, 41.68], [-1.72, 1.09, 40.45], [-3.41, 0.12, 38.02], [-1.72, 1.12, 35.58], [-1.72, 4.98, 34.38], [-3.42, 0.11, 33.21], [-5.09, 1.08, 45.33], [-6.78, 0.12, 42.87], [-5.09, 4.98, 41.68], [-5.09, 1.09, 40.45], [-6.77, 0.12, 38.02], [-5.11, 1.08, 35.59], [-5.08, 4.97, 34.41], [-6.77, 0.1, 33.13], [-3.41, 4.0, 45.33], [-5.09, 3.04, 42.87], [-3.41, 2.07, 41.68], [-3.41, 4.01, 40.45], [-5.09, 3.04, 38.02], [-3.38, 3.99, 35.6], [-3.42, 2.07, 34.39], [-5.09, 3.04, 33.22], [-8.46, 1.08, 45.33], [-0.04, 0.12, 42.87], [-8.46, 4.98, 41.68], [-8.45, 1.09, 40.45], [-0.04, 0.12, 38.02], [-8.43, 1.08, 35.59], [-8.46, 4.97, 34.41], [-0.02, 0.12, 33.21], [-6.78, 4.0, 45.33], [-8.46, 3.04, 42.87], [-6.77, 2.07, 41.68], [-6.77, 4.01, 40.45], [-8.45, 3.04, 38.02], [-6.77, 4.03, 35.6], [-6.77, 2.07, 34.4], [-8.45, 3.04, 33.22], [-0.04, 4.0, 45.33], [-1.73, 3.04, 42.87], [-0.04, 2.07, 41.68], [-0.04, 4.01, 40.45], [-1.72, 3.04, 38.02], [-0.07, 3.99, 35.6], [-0.03, 2.07, 34.39], [-1.72, 3.06, 33.12]], "relaxed_positions_A": [[-0.81, 1.46, 6.51], [-5.03, 2.86, 8.03], [-5.03, 0.05, 8.03], [-2.47, 4.37, 8.02], [-2.45, 1.46, 8.02], [-0.81, 4.37, 9.24], [-3.32, 5.82, 9.28], [-3.32, 2.93, 9.28], [-0.82, 1.46, 9.4], [-2.47, 4.37, 10.55], [-2.52, 1.46, 10.6], [-5.01, 2.96, 10.64], [-5.0, 5.79, 10.64], [-4.08, 1.46, 12.22], [-0.97, 4.37, 12.31], [-0.04, 2.89, 13.9], [-0.04, 0.03, 13.9], [-2.56, 4.37, 13.92], [-2.59, 1.46, 13.97], [-4.24, 4.37, 15.19], [-1.74, 0.0, 15.23], [-1.74, 2.92, 15.23], [-4.24, 1.46, 15.28], [-2.59, 4.37, 16.5], [-2.56, 1.46, 16.54], [-0.04, 2.94, 16.57], [-0.04, 5.8, 16.57], [-0.97, 1.46, 18.16], [-4.08, 4.37, 18.25], [-5.01, 2.89, 19.84], [-5.01, 0.03, 19.84], [-2.49, 4.37, 19.86], [-2.46, 1.46, 19.91], [-0.8, 4.37, 21.13], [-3.31, 0.0, 21.17], [-3.31, 2.92, 21.17], [-0.8, 1.46, 21.22], [-2.46, 4.37, 22.44], [-2.49, 1.46, 22.48], [-5.01, 2.94, 22.51], [-5.01, 5.8, 22.51], [-4.08, 1.46, 24.1], [-0.97, 4.37, 24.19], [-0.05, 2.88, 25.76], [-0.05, 0.04, 25.76], [-2.53, 4.38, 25.8], [-2.6, 1.46, 25.84], [-4.23, 4.38, 27.0], [-1.74, 0.02, 27.12], [-1.74, 2.9, 27.12], [-4.25, 1.46, 27.15], [-2.61, 4.38, 28.35], [-2.57, 1.46, 28.34], [-0.02, 2.99, 28.35], [-0.02, 5.76, 28.35], [-4.25, 4.38, 29.97], [-5.86, 1.46, 6.51], [-10.08, 2.86, 8.03], [-10.08, 0.05, 8.03], [-7.52, 4.37, 8.02], [-7.5, 1.46, 8.02], [-5.86, 4.37, 9.24], [-8.37, 5.82, 9.28], [-8.37, 2.93, 9.28], [-5.87, 1.46, 9.4], [-7.51, 4.37, 10.55], [-7.56, 1.46, 10.6], [-10.05, 2.96, 10.64], [-10.05, 5.79, 10.64], [-9.13, 1.46, 12.22], [-6.01, 4.37, 12.31], [-5.09, 2.89, 13.9], [-5.09, 0.03, 13.9], [-7.61, 4.37, 13.92], [-7.64, 1.46, 13.97], [-9.29, 4.37, 15.19], [-6.79, 0.0, 15.23], [-6.79, 2.92, 15.23], [-9.29, 1.46, 15.28], [-7.64, 4.37, 16.5], [-7.61, 1.46, 16.54], [-5.09, 2.94, 16.57], [-5.09, 5.8, 16.57], [-6.01, 1.46, 18.16], [-9.13, 4.37, 18.25], [-10.06, 2.89, 19.84], [-10.06, 0.03, 19.84], [-7.54, 4.37, 19.86], [-7.51, 1.46, 19.91], [-5.85, 4.37, 21.13], [-8.36, 0.0, 21.17], [-8.36, 2.92, 21.17], [-5.85, 1.46, 21.22], [-7.51, 4.37, 22.44], [-7.54, 1.46, 22.48], [-10.06, 2.94, 22.51], [-10.06, 5.8, 22.51], [-9.13, 1.46, 24.1], [-6.01, 4.37, 24.19], [-5.09, 2.88, 25.75], [-5.09, 0.04, 25.75], [-7.58, 4.38, 25.8], [-7.65, 1.46, 25.84], [-9.27, 4.38, 27.0], [-6.79, 0.02, 27.12], [-6.79, 2.9, 27.12], [-9.3, 1.46, 27.15], [-7.66, 4.38, 28.34], [-7.61, 1.46, 28.34], [-5.07, 2.99, 28.35], [-5.07, 5.76, 28.34], [-9.29, 4.38, 29.97], [-1.73, 1.06, 45.34], [-3.41, 0.1, 42.88], [-1.73, 4.96, 41.69], [-1.73, 1.08, 40.46], [-3.41, 0.1, 38.03], [-1.72, 1.09, 35.58], [-1.72, 4.96, 34.39], [-3.41, 0.11, 33.22], [-5.09, 1.06, 45.34], [-6.78, 0.1, 42.88], [-5.09, 4.96, 41.69], [-5.09, 1.08, 40.46], [-6.77, 0.1, 38.03], [-5.1, 1.08, 35.59], [-5.09, 4.97, 34.41], [-6.77, 0.09, 33.17], [-3.41, 3.98, 45.34], [-5.09, 3.02, 42.88], [-3.41, 2.05, 41.69], [-3.41, 3.99, 40.46], [-5.09, 3.02, 38.03], [-3.4, 3.99, 35.59], [-3.4, 2.06, 34.39], [-5.09, 3.04, 33.23], [-8.46, 1.06, 45.34], [-0.05, 0.1, 42.88], [-8.46, 4.96, 41.69], [-8.46, 1.08, 40.46], [-0.04, 0.1, 38.03], [-8.45, 1.08, 35.59], [-8.46, 4.97, 34.41], [-0.03, 0.11, 33.22], [-6.78, 3.98, 45.34], [-8.46, 3.02, 42.88], [-6.77, 2.05, 41.69], [-6.77, 3.99, 40.46], [-8.46, 3.02, 38.03], [-6.77, 4.0, 35.59], [-6.77, 2.03, 34.39], [-8.46, 3.04, 33.23], [-0.05, 3.98, 45.34], [-1.73, 3.02, 42.88], [-0.04, 2.05, 41.69], [-0.04, 3.99, 40.46], [-1.72, 3.02, 38.03], [-0.05, 3.99, 35.59], [-0.05, 2.06, 34.39], [-1.72, 3.05, 33.16]], "largest_force_eV_per_A": 0.02}, "notes_on_the_results": {"warnings": ["Alone, the slab of CaNb₂O₄ has states deep in its gap, as a face that isn't fully reconstructed does. Its bare levels, the dipole and the work may therefore be far from a real surface's, and so may the line-up where the crystals hardly bond.", "The Fermi level has reached r²SCAN's own valence band, whose carriers hold it back, so the barriers are less sure. The edges are read just behind the relaxed atoms."]}, "run_times": ["structure search with the learned potential PET-MAD and D3 (160 atoms): 240 s on 16 vCPUs (AMD EPYC).", "r²SCAN+rVV10 potentials and edges of a bulk crystal in our DFT code (28 atoms): 12 s on 16 vCPUs (Intel Xeon).", "HSE06 band edges of a bulk crystal in our DFT code (28 atoms): 9 s on 60 vCPUs (AMD EPYC).", "r²SCAN+rVV10 relaxation of a slab in our DFT code, 5 runs (112 to 160 atoms): 991 to 4,625 s each on 16 vCPUs (AMD EPYC, Intel Xeon).", "r²SCAN+rVV10 single point of a slab in our DFT code, 3 runs (160 atoms): 1,051 to 2,164 s each on 60 vCPUs (Intel Xeon).", "r²SCAN+rVV10 single point of a slab in our DFT code, 2 runs (112 atoms): 552 to 755 s each on 16 vCPUs (AMD EPYC).", "r²SCAN+rVV10 relaxation of a slab in our DFT code, 2 runs (48 atoms): 28 to 56 s each on 16 vCPUs (AMD EPYC).", "r²SCAN+rVV10 single point of a slab in our DFT code, 2 runs (48 atoms): 18 to 21 s each on 16 vCPUs (AMD EPYC, Intel Xeon)."]}